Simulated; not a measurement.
{"series": "Thermal ALD from [RuCl2(CO)3]2 and Al(CH3CH(CH2)CH3)3", "what_changes": "the film or its face", "about": "These values are gathered from the members' own records, and the series may have further members that aren't given here. A pair of members is compared in the methods that have both. The methods disagree on it if two put it in opposite orders, each by more than any stated margin, and it's otherwise too close to tell if one is within that margin. Signs are counted likewise. A percentage is null where the mean size is within the margin. Agreement between methods doesn't show that they're right.", "quantities": [{"quantity": "the lowest temperature at which the precursor by itself goes on depositing its metal, or a carbide, nitride, oxide or phosphide of it, in K", "methods_and_checks": ["Our own mean-field simulations of thermal ALD on one face of the film, every 25 °C from 50 to 650 °C, with rate constants from plane-wave DFT: rev-vdW-DF2's structures and vibrations, and each functional's single points. Doses are 10 Pa of the precursor for 2 s and 100 Pa of each co-reactant for 10 s. optB88-vdW is close kin to rev-vdW-DF2, and RPBE has no dispersion, which can give a molecule a false barrier to landing. The model has only the film's own surface and buries free carbon only where a quantity says so, so it can miss the decomposition that ends a real window. It assumes that by-products never return, so that an uphill cycle can run, that a dose of Si or B limits itself, and that just one layer of a compound film can react in a cycle, and mixes freely. It also assumes that H and a co-reactant's own species don't crowd the precursor's, though in DFT's layers they do. Many windows rest on that, so a note gives rev-vdW-DF2's value with shared crowding where it differs. Each cycle has its own list of steps, whose choice can change a carbon-bearing precursor's growth hundreds of times, and decide whether there is any. A full layer can jam, since a step's products need their whole size in it, which can give a false lack of growth. Growth can be very sensitive to those sizes: making one residue 7% smaller cut one cycle's a hundredfold, and giving fragments that differ only in H their own sizes, in place of one, moved some onsets by over 200 K, in several functionals alike. Growth counts as the film's where it's near its composition, the precursor doesn't go on depositing with its residues, and no one foreign solid stays favoured, with over one atom a nm² of its foreign elements on the face, through all the doses (in unlimited growth, the precursor's) of the last cycle, or of most of the last ones where they swing. One usually is after some dose, so a real film may be impure. Growth doesn't count as self-limited where a longer dose of the precursor, or of a co-reactant with Al or Zn, was found to raise the deposit steeply, to several layers. All four functionals put every checked deposition from a halide, a carbonyl or RuO4 too far uphill, by about half of its enthalpy's mean size, so a lack of growth, or etching, may be false even where they agree. This model missed our pass mark against published processes (70% of each outcome right, and temperatures within 50 K, better than guessing their median and 75% in order). So did an earlier version, whose cases guided its changes. It ran at its own doses, on flat faces, and is fitted to no case, but wasn't built blind to any. Growth counted, self-limited or not, at any temperature that the paper tried, unless one foreign solid stayed favoured. The figures are rev-vdW-DF2's. Its new cases are too few for a pass. Of 6 processes that grew the metal, it grew it in 3, but all of those are just old cases with one more dose. In 6 that grew an oxide or a nitride, it grew no metal, but nothing else either. For 7 precursors, its temperatures of decomposition were a mean 219 K from the published ones (42% of the absolute temperature; +162 K with its sign), or 120 K (23%; +40 K) if their carbon can become graphite, against 85 K for guessing their median. Many of the published ones are only upper bounds, and one is disputed. On the old cases, which are no test of the changes, it grew the metal in 19 of the 24 that did (RPBE in 4, and rev-vdW-DF2 in 2 if every adsorbate crowds every other), and wrongly in 3 of the 11 that didn't. It was off by 78 K (16%; +58 K) in 18 lowest reported temperatures of growth, against 47 K for guessing, and by 267 K (50%; +255 K) in 8 of decomposition, or 126 K (24%; +37 K) with graphite, against 86 K. Temperatures outside 50 to 650 °C count as those ends, and without graphite 9 of the 15 precursors didn't decompose below 650 °C. Most of the processes that grew the metal burn the ligands of Ru, Rh or Ir, and none confirms the model's growth from a chloride, or of a silicide or an aluminide. The model also missed our pass mark on published processes for Co, Cu, Ni, Pt, W and four nitrides, with no silicide or aluminide among them. They were listed beforehand, but the model was then changed after runs on closely related cycles, and a few weren't calculated. In rev-vdW-DF2 it grew the metal in 13 of 15 that did (7 if every adsorbate crowds every other, and 4 in RPBE), though two of those were only a Cu precursor's own decomposition. The count stayed at 13 until more of nitrogen's steps were added, which made it 14, but that came after these results had been seen, so the gain is no test. It grew the metal in just 2 of 12 more that had been set aside as poorer tests. It grew a conducting nitride in 2 of 10 that did, and only from 450 °C. Of 28 that gave an oxide, another nitride or nothing, it wrongly grew the conductor in 11 (4 with that crowding), and nothing in 14. With O₂ or O₃ as the only co-reactant, all 12 processes of Co, Cu, Ni and W really gave oxides, but it gave the metal in 7. It was off by a mean 122 K (23% of the absolute temperature; +89 K with its sign) in 11 lowest reported temperatures of growth, most of all on the nitrides, against 79 K for guessing their median. In 11 temperatures of decomposition, many only bounds and none on Cu or Ni, it was off by 264 K (51%; +264 K), or 135 K (26%; +84 K) with graphite, against 66 K. Those figures count as 650 °C the 2 that didn't grow below that, and the 7 that didn't decompose (1 with graphite)."], "members": [{"member": "RuAl(100)", "note": "Any metal from the precursor by itself grows at this compound face's rates, though it would soon cover the face, so such growth may be false. The precursor's carbon has no sink in the model's main runs, so any that stays shuts the face, and limits the growth by assumption. A lack of deposition by the precursor alone, or a window's upper end, is therefore no sign that it's stable. In the other limit, if its carbon can also become graphite with no barrier, which may be too easy, the precursor alone first goes on depositing at 475 °C in rev-vdW-DF2. Only bare C atoms and chains become graphite, so any other fragments can jam the face, and delay that by over 100 K.", "rev-vdW-DF2": 748.0, "r²SCAN+rVV10": 798.0, "optB88-vdW": 798.0, "RPBE": 848.0}, {"member": "RuAl(110)", "note": "Any metal from the precursor by itself grows at this compound face's rates, though it would soon cover the face, so such growth may be false. The precursor's carbon has no sink in the model's main runs, so any that stays shuts the face, and limits the growth by assumption. A lack of deposition by the precursor alone, or a window's upper end, is therefore no sign that it's stable. In the other limit, if its carbon can also become graphite with no barrier, which may be too easy, the precursor alone first goes on depositing at 300 °C in rev-vdW-DF2. Only bare C atoms and chains become graphite, so any other fragments can jam the face, and delay that by over 100 K. RuCl3 (which is assumed to be as volatile as RuI3) leaves as fast as its vapour pressure in the model allows at 425 to 525 °C in rev-vdW-DF2; 375 to 625 °C in r²SCAN+rVV10; 425 to 500 °C in optB88-vdW. That rate is an upper bound, and the pressure can be several powers of ten off, so any etching, onset or end of growth there is unsure.", "rev-vdW-DF2": 573.0, "r²SCAN+rVV10": 648.0, "optB88-vdW": 598.0, "RPBE": 523.0}], "agreement": {"margin": 25.0, "all methods but RPBE": {"on_each_member's_sign": {"agree": 2, "disagree": 0}, "on_each_pair's_order": {"agree": 1, "disagree": 0}}, "all methods": {"on_each_member's_sign": {"agree": 2, "disagree": 0}, "on_each_pair's_order": {"agree": 1, "disagree": 0}}, "r²SCAN+rVV10 against rev-vdW-DF2": {"on_each_member's_sign": {"agree": 2, "disagree": 0}, "on_each_pair's_order": {"agree": 1, "disagree": 0}, "mean_difference": 62.5, "mean_absolute_difference_as_percent_of_the_mean_size": 9.5, "mean_absolute_difference_in_changes_between_members_as_percent_of_their_mean_size": 14.3}, "optB88-vdW against rev-vdW-DF2": {"on_each_member's_sign": {"agree": 2, "disagree": 0}, "on_each_pair's_order": {"agree": 1, "disagree": 0}, "mean_difference": 37.5, "mean_absolute_difference_as_percent_of_the_mean_size": 5.7, "mean_absolute_difference_in_changes_between_members_as_percent_of_their_mean_size": 14.3}, "RPBE against rev-vdW-DF2": {"on_each_member's_sign": {"agree": 2, "disagree": 0}, "on_each_pair's_order": {"agree": 1, "disagree": 0}, "mean_difference": 25.0, "mean_absolute_difference_as_percent_of_the_mean_size": 11.4, "mean_absolute_difference_in_changes_between_members_as_percent_of_their_mean_size": 85.7}}}, {"quantity": "the lowest temperature at which the precursor by itself goes on depositing if its carbon can also become graphite with no barrier, in K", "methods_and_checks": ["Our own mean-field simulations of thermal ALD on one face of the film, every 25 °C from 50 to 650 °C, with rate constants from plane-wave DFT: rev-vdW-DF2's structures and vibrations, and each functional's single points. Doses are 10 Pa of the precursor for 2 s and 100 Pa of each co-reactant for 10 s. optB88-vdW is close kin to rev-vdW-DF2, and RPBE has no dispersion, which can give a molecule a false barrier to landing. The model has only the film's own surface and buries free carbon only where a quantity says so, so it can miss the decomposition that ends a real window. It assumes that by-products never return, so that an uphill cycle can run, that a dose of Si or B limits itself, and that just one layer of a compound film can react in a cycle, and mixes freely. It also assumes that H and a co-reactant's own species don't crowd the precursor's, though in DFT's layers they do. Many windows rest on that, so a note gives rev-vdW-DF2's value with shared crowding where it differs. Each cycle has its own list of steps, whose choice can change a carbon-bearing precursor's growth hundreds of times, and decide whether there is any. A full layer can jam, since a step's products need their whole size in it, which can give a false lack of growth. Growth can be very sensitive to those sizes: making one residue 7% smaller cut one cycle's a hundredfold, and giving fragments that differ only in H their own sizes, in place of one, moved some onsets by over 200 K, in several functionals alike. Growth counts as the film's where it's near its composition, the precursor doesn't go on depositing with its residues, and no one foreign solid stays favoured, with over one atom a nm² of its foreign elements on the face, through all the doses (in unlimited growth, the precursor's) of the last cycle, or of most of the last ones where they swing. One usually is after some dose, so a real film may be impure. Growth doesn't count as self-limited where a longer dose of the precursor, or of a co-reactant with Al or Zn, was found to raise the deposit steeply, to several layers. All four functionals put every checked deposition from a halide, a carbonyl or RuO4 too far uphill, by about half of its enthalpy's mean size, so a lack of growth, or etching, may be false even where they agree. This model missed our pass mark against published processes (70% of each outcome right, and temperatures within 50 K, better than guessing their median and 75% in order). So did an earlier version, whose cases guided its changes. It ran at its own doses, on flat faces, and is fitted to no case, but wasn't built blind to any. Growth counted, self-limited or not, at any temperature that the paper tried, unless one foreign solid stayed favoured. The figures are rev-vdW-DF2's. Its new cases are too few for a pass. Of 6 processes that grew the metal, it grew it in 3, but all of those are just old cases with one more dose. In 6 that grew an oxide or a nitride, it grew no metal, but nothing else either. For 7 precursors, its temperatures of decomposition were a mean 219 K from the published ones (42% of the absolute temperature; +162 K with its sign), or 120 K (23%; +40 K) if their carbon can become graphite, against 85 K for guessing their median. Many of the published ones are only upper bounds, and one is disputed. On the old cases, which are no test of the changes, it grew the metal in 19 of the 24 that did (RPBE in 4, and rev-vdW-DF2 in 2 if every adsorbate crowds every other), and wrongly in 3 of the 11 that didn't. It was off by 78 K (16%; +58 K) in 18 lowest reported temperatures of growth, against 47 K for guessing, and by 267 K (50%; +255 K) in 8 of decomposition, or 126 K (24%; +37 K) with graphite, against 86 K. Temperatures outside 50 to 650 °C count as those ends, and without graphite 9 of the 15 precursors didn't decompose below 650 °C. Most of the processes that grew the metal burn the ligands of Ru, Rh or Ir, and none confirms the model's growth from a chloride, or of a silicide or an aluminide. The model also missed our pass mark on published processes for Co, Cu, Ni, Pt, W and four nitrides, with no silicide or aluminide among them. They were listed beforehand, but the model was then changed after runs on closely related cycles, and a few weren't calculated. In rev-vdW-DF2 it grew the metal in 13 of 15 that did (7 if every adsorbate crowds every other, and 4 in RPBE), though two of those were only a Cu precursor's own decomposition. The count stayed at 13 until more of nitrogen's steps were added, which made it 14, but that came after these results had been seen, so the gain is no test. It grew the metal in just 2 of 12 more that had been set aside as poorer tests. It grew a conducting nitride in 2 of 10 that did, and only from 450 °C. Of 28 that gave an oxide, another nitride or nothing, it wrongly grew the conductor in 11 (4 with that crowding), and nothing in 14. With O₂ or O₃ as the only co-reactant, all 12 processes of Co, Cu, Ni and W really gave oxides, but it gave the metal in 7. It was off by a mean 122 K (23% of the absolute temperature; +89 K with its sign) in 11 lowest reported temperatures of growth, most of all on the nitrides, against 79 K for guessing their median. In 11 temperatures of decomposition, many only bounds and none on Cu or Ni, it was off by 264 K (51%; +264 K), or 135 K (26%; +84 K) with graphite, against 66 K. Those figures count as 650 °C the 2 that didn't grow below that, and the 7 that didn't decompose (1 with graphite)."], "members": [{"member": "RuAl(100)", "note": "Any metal from the precursor by itself grows at this compound face's rates, though it would soon cover the face, so such growth may be false. The precursor's carbon has no sink in the model's main runs, so any that stays shuts the face, and limits the growth by assumption. A lack of deposition by the precursor alone, or a window's upper end, is therefore no sign that it's stable. In the other limit, if its carbon can also become graphite with no barrier, which may be too easy, the precursor alone first goes on depositing at 475 °C in rev-vdW-DF2. Only bare C atoms and chains become graphite, so any other fragments can jam the face, and delay that by over 100 K.", "rev-vdW-DF2": 748.0, "r²SCAN+rVV10": 798.0, "optB88-vdW": 798.0, "RPBE": 848.0}, {"member": "RuAl(110)", "note": "Any metal from the precursor by itself grows at this compound face's rates, though it would soon cover the face, so such growth may be false. The precursor's carbon has no sink in the model's main runs, so any that stays shuts the face, and limits the growth by assumption. A lack of deposition by the precursor alone, or a window's upper end, is therefore no sign that it's stable. In the other limit, if its carbon can also become graphite with no barrier, which may be too easy, the precursor alone first goes on depositing at 300 °C in rev-vdW-DF2. Only bare C atoms and chains become graphite, so any other fragments can jam the face, and delay that by over 100 K. RuCl3 (which is assumed to be as volatile as RuI3) leaves as fast as its vapour pressure in the model allows at 425 to 525 °C in rev-vdW-DF2; 375 to 625 °C in r²SCAN+rVV10; 425 to 500 °C in optB88-vdW. That rate is an upper bound, and the pressure can be several powers of ten off, so any etching, onset or end of growth there is unsure.", "rev-vdW-DF2": 573.0, "r²SCAN+rVV10": 648.0, "optB88-vdW": 598.0, "RPBE": 523.0}], "agreement": {"margin": 25.0, "all methods but RPBE": {"on_each_member's_sign": {"agree": 2, "disagree": 0}, "on_each_pair's_order": {"agree": 1, "disagree": 0}}, "all methods": {"on_each_member's_sign": {"agree": 2, "disagree": 0}, "on_each_pair's_order": {"agree": 1, "disagree": 0}}, "r²SCAN+rVV10 against rev-vdW-DF2": {"on_each_member's_sign": {"agree": 2, "disagree": 0}, "on_each_pair's_order": {"agree": 1, "disagree": 0}, "mean_difference": 62.5, "mean_absolute_difference_as_percent_of_the_mean_size": 9.5, "mean_absolute_difference_in_changes_between_members_as_percent_of_their_mean_size": 14.3}, "optB88-vdW against rev-vdW-DF2": {"on_each_member's_sign": {"agree": 2, "disagree": 0}, "on_each_pair's_order": {"agree": 1, "disagree": 0}, "mean_difference": 37.5, "mean_absolute_difference_as_percent_of_the_mean_size": 5.7, "mean_absolute_difference_in_changes_between_members_as_percent_of_their_mean_size": 14.3}, "RPBE against rev-vdW-DF2": {"on_each_member's_sign": {"agree": 2, "disagree": 0}, "on_each_pair's_order": {"agree": 1, "disagree": 0}, "mean_difference": 25.0, "mean_absolute_difference_as_percent_of_the_mean_size": 11.4, "mean_absolute_difference_in_changes_between_members_as_percent_of_their_mean_size": 85.7}}}, {"quantity": "the width of the film's window of self-limited growth up to 400 °C, in K (25 for each temperature in it)", "methods_and_checks": ["Our own mean-field simulations of thermal ALD on one face of the film, every 25 °C from 50 to 650 °C, with rate constants from plane-wave DFT: rev-vdW-DF2's structures and vibrations, and each functional's single points. Doses are 10 Pa of the precursor for 2 s and 100 Pa of each co-reactant for 10 s. optB88-vdW is close kin to rev-vdW-DF2, and RPBE has no dispersion, which can give a molecule a false barrier to landing. The model has only the film's own surface and buries free carbon only where a quantity says so, so it can miss the decomposition that ends a real window. It assumes that by-products never return, so that an uphill cycle can run, that a dose of Si or B limits itself, and that just one layer of a compound film can react in a cycle, and mixes freely. It also assumes that H and a co-reactant's own species don't crowd the precursor's, though in DFT's layers they do. Many windows rest on that, so a note gives rev-vdW-DF2's value with shared crowding where it differs. Each cycle has its own list of steps, whose choice can change a carbon-bearing precursor's growth hundreds of times, and decide whether there is any. A full layer can jam, since a step's products need their whole size in it, which can give a false lack of growth. Growth can be very sensitive to those sizes: making one residue 7% smaller cut one cycle's a hundredfold, and giving fragments that differ only in H their own sizes, in place of one, moved some onsets by over 200 K, in several functionals alike. Growth counts as the film's where it's near its composition, the precursor doesn't go on depositing with its residues, and no one foreign solid stays favoured, with over one atom a nm² of its foreign elements on the face, through all the doses (in unlimited growth, the precursor's) of the last cycle, or of most of the last ones where they swing. One usually is after some dose, so a real film may be impure. Growth doesn't count as self-limited where a longer dose of the precursor, or of a co-reactant with Al or Zn, was found to raise the deposit steeply, to several layers. All four functionals put every checked deposition from a halide, a carbonyl or RuO4 too far uphill, by about half of its enthalpy's mean size, so a lack of growth, or etching, may be false even where they agree. This model missed our pass mark against published processes (70% of each outcome right, and temperatures within 50 K, better than guessing their median and 75% in order). So did an earlier version, whose cases guided its changes. It ran at its own doses, on flat faces, and is fitted to no case, but wasn't built blind to any. Growth counted, self-limited or not, at any temperature that the paper tried, unless one foreign solid stayed favoured. The figures are rev-vdW-DF2's. Its new cases are too few for a pass. Of 6 processes that grew the metal, it grew it in 3, but all of those are just old cases with one more dose. In 6 that grew an oxide or a nitride, it grew no metal, but nothing else either. For 7 precursors, its temperatures of decomposition were a mean 219 K from the published ones (42% of the absolute temperature; +162 K with its sign), or 120 K (23%; +40 K) if their carbon can become graphite, against 85 K for guessing their median. Many of the published ones are only upper bounds, and one is disputed. On the old cases, which are no test of the changes, it grew the metal in 19 of the 24 that did (RPBE in 4, and rev-vdW-DF2 in 2 if every adsorbate crowds every other), and wrongly in 3 of the 11 that didn't. It was off by 78 K (16%; +58 K) in 18 lowest reported temperatures of growth, against 47 K for guessing, and by 267 K (50%; +255 K) in 8 of decomposition, or 126 K (24%; +37 K) with graphite, against 86 K. Temperatures outside 50 to 650 °C count as those ends, and without graphite 9 of the 15 precursors didn't decompose below 650 °C. Most of the processes that grew the metal burn the ligands of Ru, Rh or Ir, and none confirms the model's growth from a chloride, or of a silicide or an aluminide. The model also missed our pass mark on published processes for Co, Cu, Ni, Pt, W and four nitrides, with no silicide or aluminide among them. They were listed beforehand, but the model was then changed after runs on closely related cycles, and a few weren't calculated. In rev-vdW-DF2 it grew the metal in 13 of 15 that did (7 if every adsorbate crowds every other, and 4 in RPBE), though two of those were only a Cu precursor's own decomposition. The count stayed at 13 until more of nitrogen's steps were added, which made it 14, but that came after these results had been seen, so the gain is no test. It grew the metal in just 2 of 12 more that had been set aside as poorer tests. It grew a conducting nitride in 2 of 10 that did, and only from 450 °C. Of 28 that gave an oxide, another nitride or nothing, it wrongly grew the conductor in 11 (4 with that crowding), and nothing in 14. With O₂ or O₃ as the only co-reactant, all 12 processes of Co, Cu, Ni and W really gave oxides, but it gave the metal in 7. It was off by a mean 122 K (23% of the absolute temperature; +89 K with its sign) in 11 lowest reported temperatures of growth, most of all on the nitrides, against 79 K for guessing their median. In 11 temperatures of decomposition, many only bounds and none on Cu or Ni, it was off by 264 K (51%; +264 K), or 135 K (26%; +84 K) with graphite, against 66 K. Those figures count as 650 °C the 2 that didn't grow below that, and the 7 that didn't decompose (1 with graphite)."], "members": [{"member": "RuAl(100)", "note": "Any metal from the precursor by itself grows at this compound face's rates, though it would soon cover the face, so such growth may be false. The precursor's carbon has no sink in the model's main runs, so any that stays shuts the face, and limits the growth by assumption. A lack of deposition by the precursor alone, or a window's upper end, is therefore no sign that it's stable. In the other limit, if its carbon can also become graphite with no barrier, which may be too easy, the precursor alone first goes on depositing at 475 °C in rev-vdW-DF2. Only bare C atoms and chains become graphite, so any other fragments can jam the face, and delay that by over 100 K.", "rev-vdW-DF2": 0.0, "r²SCAN+rVV10": 0.0, "optB88-vdW": 0.0, "RPBE": 0.0}, {"member": "RuAl(110)", "note": "Any metal from the precursor by itself grows at this compound face's rates, though it would soon cover the face, so such growth may be false. The precursor's carbon has no sink in the model's main runs, so any that stays shuts the face, and limits the growth by assumption. A lack of deposition by the precursor alone, or a window's upper end, is therefore no sign that it's stable. In the other limit, if its carbon can also become graphite with no barrier, which may be too easy, the precursor alone first goes on depositing at 300 °C in rev-vdW-DF2. Only bare C atoms and chains become graphite, so any other fragments can jam the face, and delay that by over 100 K. AlCl3 or RuCl3 (which is assumed to be as volatile as RuI3) leaves as fast as its vapour pressure in the model allows at 425 to 525 °C in rev-vdW-DF2; 375 to 625 °C in r²SCAN+rVV10; 50 to 75 and 425 to 500 °C in optB88-vdW. That rate is an upper bound, and the pressure can be several powers of ten off, so any etching, onset or end of growth there is unsure. Growth counts as self-limited at 300 to 375 °C in rev-vdW-DF2, though it's unlimited at a lower temperature. Only thresholds tell the two apart, so it may still rise in step with the dose. At 125 to 200 and 325 °C in r²SCAN+rVV10; 125 °C in optB88-vdW the cycles don't settle, but swing, and their mean is given. Such swings need the model's uniform layer, and may not be real. In rev-vdW-DF2 at 125 to 400 °C a dose converts or removes nearly all of the main solid in the one layer within reach, so with a deeper reach it might go on.", "rev-vdW-DF2": 0.0, "r²SCAN+rVV10": 0.0, "optB88-vdW": 0.0, "RPBE": 0.0}], "agreement": {"margin": 25.0, "all methods but RPBE": {"on_each_member's_sign": {"agree": 0, "disagree": 0, "too_close_to_tell": 2}, "on_each_pair's_order": {"agree": 0, "disagree": 0, "too_close_to_tell": 1}}, "all methods": {"on_each_member's_sign": {"agree": 0, "disagree": 0, "too_close_to_tell": 2}, "on_each_pair's_order": {"agree": 0, "disagree": 0, "too_close_to_tell": 1}}, "r²SCAN+rVV10 against rev-vdW-DF2": {"on_each_member's_sign": {"agree": 0, "disagree": 0, "too_close_to_tell": 2}, "on_each_pair's_order": {"agree": 0, "disagree": 0, "too_close_to_tell": 1}, "mean_difference": 0.0, "mean_absolute_difference_as_percent_of_the_mean_size": null, "mean_absolute_difference_in_changes_between_members_as_percent_of_their_mean_size": null}, "optB88-vdW against rev-vdW-DF2": {"on_each_member's_sign": {"agree": 0, "disagree": 0, "too_close_to_tell": 2}, "on_each_pair's_order": {"agree": 0, "disagree": 0, "too_close_to_tell": 1}, "mean_difference": 0.0, "mean_absolute_difference_as_percent_of_the_mean_size": null, "mean_absolute_difference_in_changes_between_members_as_percent_of_their_mean_size": null}, "RPBE against rev-vdW-DF2": {"on_each_member's_sign": {"agree": 0, "disagree": 0, "too_close_to_tell": 2}, "on_each_pair's_order": {"agree": 0, "disagree": 0, "too_close_to_tell": 1}, "mean_difference": 0.0, "mean_absolute_difference_as_percent_of_the_mean_size": null, "mean_absolute_difference_in_changes_between_members_as_percent_of_their_mean_size": null}}}]}